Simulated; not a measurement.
{"formula": "Na6ZnTe4", "space_group": "P6_3mc", "property": "Bader charges", "method": {"name": "r²SCAN+rVV10, with Bader's analysis of the density", "program": "our DFT code", "known_error": "In our tests on over 100 crystals, our DFT code's and VASP's mean charges of an element differed by 0.01 e in the median, and by about 0.3 e at most, in perchlorates, where our DFT code's match a calculation with all the electrons."}, "notes": ["A Bader charge is not an oxidation state: in a salt it's usually smaller, and in an alloy it also counts how the atoms share the space.", "Our own script averages the atoms' charges, and gives any maximum of the density on a bond between two like atoms of a non-metal or metalloid to those atoms.", "The values leave out spin–orbit coupling.", "The remaining notes are on the crystal's structure and ground state.", "The gap in r²SCAN+rVV10 is typically 20 to 30% too narrow, by our tests.", "With spin–orbit coupling a gap in r²SCAN+rVV10 is usually too narrow, so it needn't be nearer the real one than the gap without."], "structure": {"cell": {"a": 9.951, "c": 7.547}, "sites": [["Na", "6c", 0.1504, 0.8496, 0], ["Na", "6c", 0.4762, 0.5238, 0.3194], ["Zn", "2b", "1/3", "2/3", 0.7021], ["Te", "2b", "1/3", "2/3", 0.057], ["Te", "6c", 0.1866, 0.8134, 0.5919]], "relaxed_in": "r²SCAN+rVV10", "starting_structure": "a guess, made by putting other elements into another crystal's structure, and relaxing or resizing it with learned potentials"}, "values": {"mean_charges_e": {"Na": 0.84, "Zn": 0.55, "Te": -1.39}, "mean_basin_volumes_Å3": {"Na": 10.8, "Zn": 16.2, "Te": 59.0}}, "ground_state": {"method": "r²SCAN+rVV10", "program": "our DFT code", "energy_above_hull_meV_per_atom": 0, "magnetic_order": "none"}, "run_times": {"this_property": ["Our DFT code, r²SCAN+rVV10 single point with Bader charges (22 atoms, 80 k-points): 20 s on 16 vCPUs (Intel Xeon)."]}}